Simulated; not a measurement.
{"formula": "Fr2ReI6", "space_group": "Fm-3m", "property": "effective masses", "method": {"name": "r²SCAN+rVV10 without spin–orbit coupling or phonons, as the bare bands' conductivity masses, averaged over each edge's carriers at 300 K", "program": "The DFT code and BoltzTraP2 26.3.1", "known_error": "We have no test on magnets, whose masses depend strongly on the functional."}, "notes": ["The distance to the next band is the least at one k-point, among the states within 0.1 eV of the edge.", "The masses are averaged over magnetic domains.", "Spin–orbit coupling on its heavy atoms can change the masses markedly.", "The moments are held in their order, which a real crystal may have lost at 300 K. Another order, even of nearly the same energy, can halve or double a heavy mass.", "The remaining notes are on the crystal's structure and ground state.", "Nearly all the compounds of Fr from which the hull is built are copies of like elements' compounds, so a missing competing phase is likelier than usual.", "Without a U, the gap in r²SCAN+rVV10 of a compound with moments on an open d shell can be several times too narrow.", "With spin–orbit coupling a gap in r²SCAN+rVV10 is usually too narrow, so it needn't be nearer the real one than the gap without.", "The magnetic orders were compared without spin–orbit coupling, which is strong on Re, and can change which is lowest.", "r²SCAN+rVV10 can choose the wrong magnetic order, or give one to a crystal that really has none."], "caution": "The crystal's structure or ground state is in some doubt; see the notes after the results.", "structure": {"cell": {"a": 11.486}, "sites": [["Fr", "8c", 0.25, 0.25, 0.25], ["Re", "4a", 0, 0, 0], ["I", "24e", 0.2385, 0, 0]], "relaxed_in": "r²SCAN+rVV10", "starting_structure": "a guess, made by putting other elements into another crystal's structure, with its cell estimated from like compounds, by learned potentials and a fit to DFT's volumes"}, "values": {"electron_mass_mₑ": 1.4, "electron_density_of_states_mass_mₑ": 1.8, "effective_density_of_conduction_states_at_300_K_per_cm3": 6.3e+19, "distance_to_the_next_conduction_band_of_its_spin_eV": 0.15, "hole_mass_mₑ": 1.3, "hole_density_of_states_mass_mₑ": 3.1, "effective_density_of_valence_states_at_300_K_per_cm3": 1.3e+20, "distance_to_the_next_valence_band_of_its_spin_eV": 0.0}, "ground_state": {"method": "r²SCAN+rVV10", "program": "dft", "energy_above_hull_meV_per_atom": 0, "magnetic_order": "antiferromagnetic"}, "notes_on_the_results": {"notes": ["The magnetic cell is twice as large as the crystal's primitive cell. That folds the bands, so the next band can be the same one, brought from another wavevector.", "The remaining notes are on the crystal's structure and ground state.", "The ground state's band edges weren't searched for again with spin–orbit coupling, so its gap with that may be too wide."]}, "run_times": {"this_property": ["r²SCAN+rVV10 single point with band energies, 7 runs (18 atoms, 64 k-points, spin-polarised): from 65 s (bands at 1 k-point) to 10 min (bands at 320 k-points) on 16 vCPUs (Intel Xeon), summing to 31 min.", "BoltzTraP2, band interpolation and Boltzmann transport (18 atoms, 26 bands, 328 irreducible k-points): 8 s on 4 vCPUs (Intel Xeon).", "Together these used 8.2 vCPU-hours."]}}